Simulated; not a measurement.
{"formula": "VFe4AlSi2", "space_group": "R-3m", "property": "lattice thermal conductivity", "of": {"temperature_K": 600}, "method": {"name": "the phonons' Boltzmann equation with three-phonon, four-phonon and isotope scattering, and wave-like tunnelling between branches, on forces from r²SCAN", "program": "The DFT code, phono3py 4.13 and FourPhonon 1.3, with our own scripts for the force constants", "known_error": "In our test of r²SCAN near 300 K on 44 crystals that are bonded in three dimensions, it lay typically 13% above single crystals' measured values and 50% above polycrystals', and one in ten was off by a factor of 2."}, "notes": ["The conductivity is a mean over directions, for the perfect lattice as it is at 0 K, whether or not that survives to this temperature.", "The force constants were fitted to the forces in 108 randomly displaced supercells, with Born charges found by perturbation theory with r²SCAN.", "The strongest bonds set the cubic forces' share, which says little of a loosely held atom.", "The carriers' medians are weighted by the heat that each mode carries, and that of the free path needn't be the product of the other two. These medians follow whichever modes still carry the heat, so more scattering can raise them.", "Branches are counted from the lowest at each wavevector.", "The phonons' mesh has 1,521 wavevectors, and a listed mode's share of the heat is that of all its equivalent wavevectors together. The modes nearest Γ also stand for the longer waves that the mesh misses, so their shares, and those of the lowest frequencies, depend on the mesh.", "Tunnelling between branches is in the conductivity, and is left out of the shares of the heat and of the medians.", "The grains' walls are taken to scatter every phonon. The values by axis within one grain include tunnelling.", "The crystal is taken as perfectly ordered, and any mixing of its elements on one kind of site, as in a solid solution, would usually lower the conductivity, and greatly if their masses differ widely.", "An element's sites are numbered in the order in which the structure lists them.", "Wavevectors q are in the reciprocal axes of the conventional cell.", "The remaining notes are on the crystal's structure and ground state.", "In an intermetallic compound, boride, carbide or silicide of a transition metal, the gap in r²SCAN can be too wide as well as too narrow."], "values": {"conductivity_W_per_m_K": 24, "conductivity_by_axis_W_per_m_K": {"a": 25, "b": 25, "c": 23}, "isotopically_pure_conductivity_W_per_m_K": 25, "conductivity_in_100_nm_grains_W_per_m_K": 19, "conductivity_by_axis_within_one_100_nm_grain_W_per_m_K": {"a": 20, "b": 20, "c": 18}, "frequency_below_which_heat_is_carried_in_100_nm_grains_cm-1": {"50%": 211, "90%": 314}, "percent_of_heat_by_the_lowest_three_branches_in_100_nm_grains": 48, "lattice_thermal_diffusivity_mm2_per_s": 6.6, "isochoric_heat_capacity_MJ_per_m3_K": 3.7, "heat_carriers": {"median_free_path_nm": 18, "median_speed_km_per_s": 3.6, "median_lifetime_ps": 6.1, "percent_of_heat_capacity_that_carries_half_the_heat": 7.0}, "frequency_below_which_heat_is_carried_cm-1": {"50%": 204, "90%": 307}, "percent_of_heat_by_frequency_cm-1": {"0 to 50": 7, "50 to 100": 10, "100 to 150": 11, "150 to 200": 21, "200 to 250": 25, "250 to 300": 16, "300 to 350": 8, "over 350": 4}, "percent_of_heat_by_branch": {"1": 17, "2": 16, "3": 20, "4": 8, "5": 11, "6": 4, "7 to 24": 24}, "modes_that_carry_the_most_heat": [{"branch": 3, "at": "q = (1/13, 0, 0)", "equivalent_wavevectors": 6, "frequency_cm-1": 64, "speed_km_per_s": 8.3, "lifetime_ps": 20, "percent_of_heat": 2.2}, {"branch": 3, "at": "q = (1/13, 0, 1/3)", "equivalent_wavevectors": 6, "frequency_cm-1": 79, "speed_km_per_s": 8.2, "lifetime_ps": 16, "percent_of_heat": 1.3}, {"branch": 1, "at": "q = (1/13, 0, 0)", "equivalent_wavevectors": 6, "frequency_cm-1": 37, "speed_km_per_s": 4.9, "lifetime_ps": 34, "percent_of_heat": 1.3}, {"branch": 2, "at": "q = (1/13, 0, 0)", "equivalent_wavevectors": 6, "frequency_cm-1": 38, "speed_km_per_s": 5.0, "lifetime_ps": 31, "percent_of_heat": 1.2}, {"branch": 1, "at": "q = (0, 1/13, 1/3)", "equivalent_wavevectors": 6, "frequency_cm-1": 47, "speed_km_per_s": 4.8, "lifetime_ps": 28, "percent_of_heat": 0.8}, {"branch": 3, "at": "q = (0, 0, 1/3)", "equivalent_wavevectors": 2, "frequency_cm-1": 48, "speed_km_per_s": 8.3, "lifetime_ps": 28, "percent_of_heat": 0.8}, {"branch": 3, "at": "q = (1/13, 1/13, 1/3)", "equivalent_wavevectors": 12, "frequency_cm-1": 118, "speed_km_per_s": 7.8, "lifetime_ps": 6.0, "percent_of_heat": 0.7}, {"branch": 3, "at": "q = (0, 1/13, 1/3)", "equivalent_wavevectors": 6, "frequency_cm-1": 80, "speed_km_per_s": 8.2, "lifetime_ps": 8.9, "percent_of_heat": 0.7}], "heat_capacity_weighted_anharmonic_linewidth_percent_of_frequency": 0.47, "cubic_forces_at_classical_thermal_displacements_percent_of_harmonic": 14, "four_phonon_percent_of_heat_carrying_phonons_scattering": 13, "tunnelling_percent_of_conductivity": 1}, "structure": {"cell": {"a": 3.92, "c": 19.24}, "sites": [["V", "3a", 0, 0, 0], ["Fe", "6c", 0, 0, 0.1236], ["Fe", "6c", 0, 0, 0.3732], ["Al", "3b", 0, 0, 0.5], ["Si", "6c", 0, 0, 0.2486]], "relaxed_in": "r²SCAN", "starting_structure": "a guess, made by putting other elements into another crystal's structure, and relaxing or resizing it with learned potentials"}, "ground_state": {"method": "r²SCAN", "program": "dft", "energy_above_hull_meV_per_atom": 0, "magnetic_order": "none"}, "notes_on_the_results": {"notes": ["The conductivity would be 21% higher without four-phonon scattering, and 1% lower in the relaxation-time approximation.", "Our own correction for the longest sound waves, which phono3py's mesh samples poorly, gives 5% of the conductivity.", "By the fitted force constants, the lowest optical mode at Γ is 211 cm⁻¹, moving the atoms mostly perpendicular to c, with 61% of its kinetic energy on Fe (39% on Fe1 and 22% on Fe2), 28% on V and 11% on Al; and the lowest mode of the waves that double the cell, at q = (0, 0, 3/2), is 119 cm⁻¹, moving the atoms mostly perpendicular to c, with 59% of its kinetic energy on Fe (52% on Fe2), 29% on V and 12% on Si. A mode can be low because its atoms are heavy, so these shares needn't show which atom is held most loosely.", "A separate calculation of its harmonic spectrum, by frozen waves, found no imaginary mode at its own wavevectors."]}, "run_times": {"this_property": ["Drawing of randomly displaced supercells: 1 s on 4 vCPUs (AMD EPYC).", "r²SCAN single point, 48 runs: from 16 s (24 atoms, 30 k-points) to 38 s (40 atoms, 15 k-points) on 4 vCPUs (AMD EPYC), summing to 21 min.", "r²SCAN single point, 64 runs: from 8 s (32 atoms, 3×3×3 k-mesh) to 22 s (40 atoms, 48 k-points) on 16 vCPUs (AMD EPYC), summing to 13 min.", "r²SCAN DFPT permittivity and Born charges with their ground state (8 atoms, 500 k-points, further k-points of its own for the field's response): 17 s on 16 vCPUs (AMD EPYC).", "phono3py and FourPhonon, phonon Boltzmann transport with three-phonon scattering and randomly sampled four-phonon processes, after a fit of force constants to given forces (8 atoms, 1,521 three-phonon q-points): 3.8 min on 16 vCPUs (Intel Xeon).", "Together these used 6.1 vCPU-hours."]}}